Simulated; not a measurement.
{"material": "P2₁3 CoSi(100) on P-3m1 GeSb₄Te₇(0001)", "family": "metals on semiconductors and insulators", "design": {"substrate": "GeSb4Te7", "film": "CoSi", "fit": 1}, "method": "Our DFT code. r²SCAN+rVV10 with PAW at 480 eV and a dipole correction, on two stoichiometric slabs that meet at one interface, in vacuum. A metal's slab is about 12 Å thick, and another's about 18 to 22 Å, or less in the densest crystals. The learned potential PET-MAD, with D3, thins the strained film, relaxes each slab's far face, and searches the placings of a few stored endings. It moves a magnetic metal, and some other magnets, only as a whole, and those thin as a usual metal does. For up to three pairs of endings, DFT then relaxes up to 6 Å on each side of the interface, with the rest of the film rigid, and the same atoms of each slab alone. The values are those of the pair with the highest work of separation less the cost of its two cuts, which is the potential's less what the bare slabs gain in DFT. Band edges are the unstrained bulk crystals' in HSE06, plus spin–orbit shifts from r²SCAN in VASP where an element is as heavy as Cu (in a magnet, only with Se, Br, Te or I). They are lined up by the atoms' potentials in each slab's middle, and followed to the interface along any field there. Where a metal's carriers enter r²SCAN's own bands, they are read just behind the relaxed atoms. The crystals were relaxed once beforehand in VASP's r²SCAN+rVV10, and PET-MAD ranked their faces.", "check_against_measurements": {"summary": "The barriers were compared with published measurements on 249 pairs, whatever face was measured and with a pair's two barriers related by its measured gap, and were 0.45 eV off for electrons and 0.53 for holes (root mean square), with the largest misses on wide gaps. Their differences between two substrates under one metal beat predicting none, though for electrons only narrowly without the gaps of over 5 eV, but those between two metals on one substrate didn't: they were 0.44 eV off against 0.38, though 70% of those measured at 0.2 eV or more had the right sign. The works were compared with those of 62 pairs, mostly from liquid drops on ceramics or glass and then raised by 28% (the median by which the solid metals' calculated surface energies exceed their liquids' measured surface tensions), and were 0.76 J/m² too high on average, most of all on nitrides, SiC and diamond, and their differences were worse than predicting none (1.04 against 0.54 J/m²). The dipole is unchecked. Where two metals' barriers were calculated to differ by 0.65 eV or more, the measured difference was typically a third of that, so a ranking of metals is the calculation's, and may not hold in real contacts. The 25 electron barriers that were calculated at 0.6 eV or less, with 1.5 eV or more for holes, were 0.5 eV too low on average. About a fifth of the library was added after this comparison: most of its magnets, ordered alloys and semimetals, every crystal of over 24 atoms, and those with Pr, Nd or a noble gas. Eleven electron barriers with those metals, seven of them Cr's, were then 0.77 eV off, or 0.43 without Cr on BN, which was 2.2 eV too low. Three more were stopped unfinished.", "properties": {"electron barrier": {"bar": "missed, with an error in a change of substrate of 0.63 eV, against a bar of 0.40 and 1.31 for predicting no change", "least_change_taken_as_resolved": "0.65 eV"}, "hole barrier": {"bar": "missed, with an error in a change of substrate of 0.80 eV, against a bar of 0.40 and 1.71 for predicting no change", "least_change_taken_as_resolved": "0.8 eV"}}, "failed": {"a barrier's change between two metals on one substrate": "an error of 0.44 eV, against a bar of 0.40 and 0.38 for predicting no change", "work of separation": "an error in a change of 1.04 J/m², against a bar of 0.45 and 0.54 for predicting no change"}}, "known_limit": "Against measurements of liquid metals on crystals with a gap, this method's works of separation did worse than predicting no change. They are those of ideal, clean faces, and can be many times the measured ones, above all on diamond, SiC and nitrides.", "no_result": "The band edges of bulk GeSb₄Te₇ couldn't be calculated, so no DFT was run on the interface. The electrons did not reach self-consistency.", "run_times": ["r²SCAN+rVV10 potentials and edges of a bulk crystal in our DFT code (12 atoms): 17 s on 16 vCPUs (AMD EPYC).", "HSE06 band edges of a bulk crystal in our DFT code (12 atoms): 36 s on 16 vCPUs (AMD EPYC).", "a step, with no result: 393 s on 16 vCPUs (AMD EPYC).", "structure search with the learned potential PET-MAD and D3 (192 atoms): 383 s on 16 vCPUs (AMD EPYC)."]}